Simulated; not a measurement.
{"property": "segregation of a dopant, solute or vacancy to a planar fault", "host": "RuAl", "host_structure": "B2", "fault": "top of the slip by [0 0 1] on (1 1 0)", "guest": "Fe on a site of Ru", "series": ["Guests on sites of Ru at the top of the slip by [0 0 1] on (1 1 0) in B2 RuAl"], "definition": "A segregation energy is that of the cell with the guest at a site, less that with it at the reference, 9.5 Å from the fault's middle. A negative one means that the fault binds the guest. The crystal has slipped by 0.50 of the vector, where its energy is highest, so a negative one lowers the barrier to slip.", "method": "r²SCAN, with plane waves and PAW, in a fixed periodic cell of 120 sites, in which the faults lie 21 Å apart and the guest 8.4 Å from its images. The learned potential PET-MAD, which knows no charge, relaxed 15 starts, with the guest or its neighbours pushed off each site. r²SCAN relaxed every atom, from each ideal site, keeping each start's symmetry, with each atomic plane's centre held sideways. The plane waves faded out smoothly about a cutoff of 510 eV, with Gaussian smearing of 0.2 eV, and energies are taken to zero width. It was relaxed on 3×3×1 k-points, and its energy is on 9×8×3. The DFT code's search for lower electronic states ran on each final structure, on the coarser mesh, and included magnetic ones. PBEsol and RPBE repeated the main sites as single points on r²SCAN's structures, at 390 and 390 eV. The structures were scaled by 0.998 for PBEsol and 1.013 for RPBE, which brings the pure host to that functional's own volume. There is no spin–orbit coupling, and no vibration or temperature. Neighbours are listed out to 3.15 Å, or to 1.22 times the nearest one's distance if that is more.", "known_errors": "These segregation energies haven't been checked against measurements. Wider or longer cells, or denser k-meshes, moved the energies of ten substitutional solutes in nonmagnetic elemental metals by 0.005 eV (5%) on average, and at most by 0.02. Larger cells weren't tried in compounds. A search with three times the starts and no symmetry changed one of 13 cases drawn at random, none of them an interstitial, by over 0.01 eV. That was Ni in TiN, by 0.06, which can leave its site in several directions. A metal's expansion is an estimate, corrected by the finer mesh's stress and a guessed stiffness, and can differ by 0.05 Å from its relaxed structure's.", "doubts": ["Some of these results are doubtful; see the notes after them."], "segregation_energy_on_the_site_nearest_the_fault's_middle_eV": {"r2SCAN": 0.25, "PBEsol": 0.018, "RPBE": 0.054}, "agreement": "The methods agree on the sign. They span 0.232, or 216% of their mean size.", "lowest_site_near_the_fault": {"height_ang": -5.26, "segregation_energy_eV": {"r2SCAN": -0.072, "PBEsol": -0.021, "RPBE": -0.031}}, "sites": [{"height_ang": -0.91, "segregation_energy_eV": {"r2SCAN": 0.25, "PBEsol": 0.018, "RPBE": 0.054}, "r2SCAN": {"without_the_guest": {"neighbours_ang": "1 Al at 2.441, 4 Al at 2.602, 2 Al at 2.675, 2 Ru at 2.983, 2 Ru at 3.102", "bader_charge_e": -1.7, "moment_muB": 0.39}, "neighbours_ang": "1 Al at 2.447, 4 Al at 2.639, 2 Al at 2.700, 2 Ru at 2.888, 2 Ru at 3.063", "move_off_the_site_ang": 0.03, "bader_charge_e": -0.3, "moment_muB": 2.67, "segregation_on_the_coarser_mesh_eV": 0.309}}, {"height_ang": -3.19, "segregation_energy_eV": {"r2SCAN": 0.334, "PBEsol": 0.129, "RPBE": 0.186}, "r2SCAN": {"without_the_guest": {"neighbours_ang": "2 Al at 2.470, 6 Al at 2.583, 2 Ru at 2.954, 2 Ru at 2.983, 2 Ru at 3.102", "bader_charge_e": -2.39, "moment_muB": 0.03}, "neighbours_ang": "2 Al at 2.595, 2 Al at 2.607, 4 Al at 2.665, 2 Ru at 2.701, 2 Ru at 2.920", "move_off_the_site_ang": 0.17, "bader_charge_e": -0.3, "moment_muB": 2.69, "segregation_on_the_coarser_mesh_eV": 0.329}}, {"height_ang": -5.26, "segregation_energy_eV": {"r2SCAN": -0.072, "PBEsol": -0.021, "RPBE": -0.031}, "r2SCAN": {"without_the_guest": {"neighbours_ang": "6 Al at 2.585, 2 Al at 2.595, 2 Ru at 2.954, 2 Ru at 2.983, 2 Ru at 3.007", "bader_charge_e": -2.11, "moment_muB": -0.01}, "neighbours_ang": "4 Al at 2.680, 4 Al at 2.690, 2 Ru at 2.840, 1 Ru at 2.881, 1 Ru at 2.887, 2 Ru at 2.925", "move_off_the_site_ang": 0.02, "bader_charge_e": -0.1, "moment_muB": 2.82, "segregation_on_the_coarser_mesh_eV": -0.082}}, {"height_ang": -7.4, "segregation_energy_eV": {"r2SCAN": -0.049}, "r2SCAN": {"without_the_guest": {"neighbours_ang": "4 Al at 2.580, 4 Al at 2.584, 2 Ru at 2.969, 2 Ru at 2.983, 2 Ru at 3.007", "bader_charge_e": -2.14, "moment_muB": -0.01}, "neighbours_ang": "6 Al at 2.671, 2 Al at 2.674, 2 Ru at 2.870, 2 Ru at 2.883, 2 Ru at 2.916", "move_off_the_site_ang": 0.0, "bader_charge_e": -0.14, "moment_muB": 2.78, "segregation_on_the_coarser_mesh_eV": -0.061}}, {"height_ang": -9.49, "role": "the reference", "stands_at_eV": 0.0, "r2SCAN": {"without_the_guest": {"neighbours_ang": "6 Al at 2.583, 2 Al at 2.592, 2 Ru at 2.969, 2 Ru at 2.983, 2 Ru at 2.992", "bader_charge_e": -2.1, "moment_muB": 0.01}, "neighbours_ang": "5 Al at 2.671, 3 Al at 2.675, 2 Ru at 2.856, 1 Ru at 2.885, 1 Ru at 2.892, 2 Ru at 2.917", "move_off_the_site_ang": 0.02, "bader_charge_e": -0.13, "moment_muB": 2.79}}], "clean_fault_r2SCAN": {"energy_mJ_per_m2": 1130, "expansion_along_the_normal_ang": 0.31, "volume_for_each_site_ang3": 13.47}, "perfect_crystal_r2SCAN": {"space_group": "Pm-3m (221)", "unstrained_cell_to_which_the_indices_refer": {"a_ang": 2.983, "b_ang": 2.983, "c_ang": 2.983, "alpha": 90.0, "beta": 90.0, "gamma": 90.0}, "bulk_modulus_at_fixed_shape_and_sites_GPa": 220}, "structures_r2SCAN": {"about": "The atoms are those nearest the guest, in Å from it, with z along the fault's normal.", "cell_ang": [[0.0, 8.438, 0.0], [-8.95, 0.0, 0.0], [-1.492, 0.0, 21.407]], "at_a_height_of_-0.91_ang": ["Fe 0.000 0.000 0.000", "Al -0.003 0.000 2.447", "Al 1.502 -2.153 -0.268", "Al 1.502 2.153 -0.268", "Al -1.505 -2.153 -0.269", "Al -1.505 2.153 -0.269", "Al 1.512 0.000 -2.236", "Al -1.515 0.000 -2.237", "Ru 2.887 0.000 0.024", "Ru -2.889 0.000 0.024", "Ru -0.001 -2.098 -2.231", "Ru -0.001 2.098 -2.231", "Ru -1.527 -2.118 2.175", "Ru -1.527 2.118 2.175", "Ru 1.526 -2.118 2.177", "Ru 1.526 2.118 2.177", "Al 2.991 0.000 2.464", "Al -2.993 0.000 2.464", "Ru -0.003 4.219 0.036", "Ru 2.978 -2.108 -2.240", "Ru 2.978 2.108 -2.240", "Ru -2.980 -2.109 -2.242", "Ru -2.980 2.109 -2.242", "Ru -0.001 0.000 -4.314", "Ru 1.488 0.000 4.431", "Ru -1.492 0.000 4.432"], "at_the_reference": ["Fe 0.000 0.000 0.000", "Al -1.539 -2.181 -0.036", "Al -1.539 2.181 -0.036", "Al 1.542 -2.180 -0.036", "Al 1.542 2.180 -0.036", "Al -1.545 0.000 2.183", "Al 1.548 0.000 2.181", "Al -1.533 0.000 -2.191", "Al 1.538 0.000 -2.190", "Ru 0.002 -2.036 2.003", "Ru 0.002 2.036 2.003", "Ru -2.885 0.000 -0.015", "Ru 2.892 0.000 -0.015", "Ru 0.002 -2.050 -2.075", "Ru 0.002 2.050 -2.075", "Ru -2.985 -2.113 2.073", "Ru -2.985 2.113 2.073", "Ru 2.989 -2.113 2.072", "Ru 2.989 2.113 2.072", "Ru 0.002 4.219 -0.016", "Ru 0.003 0.000 4.220", "Ru 0.002 0.000 -4.233", "Ru -2.984 -2.112 -2.144", "Ru -2.984 2.112 -2.144", "Ru 2.988 -2.112 -2.144", "Ru 2.988 2.112 -2.144"]}, "notes_on_the_results": {"doubts": ["The two farthest sites differ by 0.049 eV, or 15% of the largest energy near the fault, so the reference is that uncertain.", "r²SCAN gave the host's atoms moments of up to 0.42 μB, though it isn't a magnet, and magnetised the fault even without a guest. It tends to overstate metals' magnetism.", "This is the straight path's top. Without a guest, a path that relaxes sideways is 9% lower in r²SCAN."]}, "run_times": ["r²SCAN relaxation of the perfect crystal, in the DFT code (2 atoms): 15 s on 8 vCPUs (AMD EPYC).", "r²SCAN single points of the perfect crystal, in the DFT code (20 atoms): 61 s on 8 vCPUs (AMD EPYC).", "r²SCAN relaxations and single points along a slip, in the DFT code (20 atoms): 681 s on 16 vCPUs (AMD EPYC).", "a search of a guest's sites and forms on the learned potential PET-MAD (120 atoms): 26 s on 16 vCPUs (Intel Xeon).", "r²SCAN runs of the wide cell without a guest, in the DFT code, 2 runs (120 atoms): 152 to 501 s each on 16 vCPUs (AMD EPYC, Intel Xeon).", "r²SCAN relaxation and single point of a guest at one site, in the DFT code, 5 runs (120 atoms): 1,648 to 2,927 s each on 32 vCPUs (AMD EPYC 9755).", "PBEsol search for the perfect crystal's volume, in the DFT code (2 atoms): 6 s on 8 vCPUs (AMD EPYC).", "PBEsol single points on r²SCAN's structures, in the DFT code, 4 runs (120 atoms): 26 to 28 s each on one H100.", "RPBE search for the perfect crystal's volume, in the DFT code (2 atoms): 9 s on 8 vCPUs (AMD EPYC).", "RPBE single points on r²SCAN's structures, in the DFT code, 4 runs (120 atoms): 31 to 34 s each on one H100."]}